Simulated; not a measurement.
{"series": "Paramagnetic pairs with F on a site of C in 4H-SiC, at the charge -1", "what_changes": "its partner (a small v is a vacancy)", "about": "These values are gathered from the members' own records, and the series may have further members that aren't given here. A pair of members is compared in the methods that have both. The methods disagree on it if two put it in opposite orders, each by more than any stated margin, and it's otherwise too close to tell if one is within that margin. Signs are counted likewise. A percentage is null where the mean size is within the margin. Agreement between methods doesn't show that they're right.", "quantities": [{"quantity": "the principal hyperfine coupling of ¹³C, for the shell and along the axis where it's largest in HSE06, in MHz", "methods_and_checks": ["These are calculated by DFT in VASP, in HSE06, a dielectric-dependent PBE0, r²SCAN and PBEsol, all at HSE06's static structure, with no spin–orbit coupling. Even in the hybrids, a small isotropic part can be off by tens of per cent or more for that reason, as each record's tests on radicals show. Each cell has one k-point. For the same spin density a coupling goes as 1/S. Against measured couplings, HSE06's median error in size was 7% for nuclei other than transition-metal guests' own, which passed our check, and 39% for those, which missed it: d³ and d⁵ ions were too small, and the d⁷ and d⁸ ions of Co, Ni and Cu too large."], "members": [{"member": "N_C, S = 1/2", "note": "on the hexagonal site of C and the quasi-cubic site of C", "HSE06": 44.9, "DD-PBE0": 43.2, "r²SCAN": 48.5, "PBEsol": 38.4}, {"member": "Sc_Si, S = 1/2", "note": "on the hexagonal site of Si and the quasi-cubic site of C", "HSE06": 48.7, "DD-PBE0": 46.7, "r²SCAN": 52.7, "PBEsol": 41.6}, {"member": "V_Si, S = 3/2", "note": "on the hexagonal site of Si and the quasi-cubic site of C", "HSE06": 15.0, "DD-PBE0": 14.5, "r²SCAN": 16.6, "PBEsol": 13.0}], "agreement": {"margin": 1.0, "all methods": {"on_each_member's_sign": {"agree": 3, "disagree": 0}, "on_each_pair's_order": {"agree": 3, "disagree": 0}}, "DD-PBE0 against HSE06": {"on_each_member's_sign": {"agree": 3, "disagree": 0}, "on_each_pair's_order": {"agree": 3, "disagree": 0}, "mean_difference": -1.4, "mean_absolute_difference_as_percent_of_the_mean_size": 3.9, "mean_absolute_difference_in_changes_between_members_as_percent_of_their_mean_size": 4.5}, "r²SCAN against HSE06": {"on_each_member's_sign": {"agree": 3, "disagree": 0}, "on_each_pair's_order": {"agree": 3, "disagree": 0}, "mean_difference": 3.07, "mean_absolute_difference_as_percent_of_the_mean_size": 8.5, "mean_absolute_difference_in_changes_between_members_as_percent_of_their_mean_size": 7.1}, "PBEsol against HSE06": {"on_each_member's_sign": {"agree": 3, "disagree": 0}, "on_each_pair's_order": {"agree": 3, "disagree": 0}, "mean_difference": -5.2, "mean_absolute_difference_as_percent_of_the_mean_size": 14.4, "mean_absolute_difference_in_changes_between_members_as_percent_of_their_mean_size": 15.1}}}, {"quantity": "the principal hyperfine coupling of ²⁹Si, for the shell and along the axis where it's largest in HSE06, in MHz", "methods_and_checks": ["These are calculated by DFT in VASP, in HSE06, a dielectric-dependent PBE0, r²SCAN and PBEsol, all at HSE06's static structure, with no spin–orbit coupling. Even in the hybrids, a small isotropic part can be off by tens of per cent or more for that reason, as each record's tests on radicals show. Each cell has one k-point. For the same spin density a coupling goes as 1/S. Against measured couplings, HSE06's median error in size was 7% for nuclei other than transition-metal guests' own, which passed our check, and 39% for those, which missed it: d³ and d⁵ ions were too small, and the d⁷ and d⁸ ions of Co, Ni and Cu too large."], "members": [{"member": "N_C, S = 1/2", "note": "on the hexagonal site of C and the quasi-cubic site of C", "HSE06": -412.0, "DD-PBE0": -390.0, "r²SCAN": -415.0, "PBEsol": -343.0}, {"member": "Sc_Si, S = 1/2", "note": "on the hexagonal site of Si and the quasi-cubic site of C", "HSE06": -302.0, "DD-PBE0": -285.0, "r²SCAN": -315.0, "PBEsol": -250.0}, {"member": "V_Si, S = 3/2", "note": "on the hexagonal site of Si and the quasi-cubic site of C", "HSE06": -52.6, "DD-PBE0": -50.5, "r²SCAN": -59.1, "PBEsol": -44.6}], "agreement": {"margin": 1.0, "all methods": {"on_each_member's_sign": {"agree": 3, "disagree": 0}, "on_each_pair's_order": {"agree": 3, "disagree": 0}}, "DD-PBE0 against HSE06": {"on_each_member's_sign": {"agree": 3, "disagree": 0}, "on_each_pair's_order": {"agree": 3, "disagree": 0}, "mean_difference": 13.7, "mean_absolute_difference_as_percent_of_the_mean_size": 5.4, "mean_absolute_difference_in_changes_between_members_as_percent_of_their_mean_size": 5.5}, "r²SCAN against HSE06": {"on_each_member's_sign": {"agree": 3, "disagree": 0}, "on_each_pair's_order": {"agree": 3, "disagree": 0}, "mean_difference": -7.5, "mean_absolute_difference_as_percent_of_the_mean_size": 2.9, "mean_absolute_difference_in_changes_between_members_as_percent_of_their_mean_size": 2.8}, "PBEsol against HSE06": {"on_each_member's_sign": {"agree": 3, "disagree": 0}, "on_each_pair's_order": {"agree": 3, "disagree": 0}, "mean_difference": 43.0, "mean_absolute_difference_as_percent_of_the_mean_size": 16.8, "mean_absolute_difference_in_changes_between_members_as_percent_of_their_mean_size": 17.0}}}]}